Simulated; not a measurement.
{"material": "amorphous Si₅₉Al₄₁ oxide", "family": "silicate, aluminate and oxynitride glasses", "design": {"Al": 41, "Mg": 0, "Sr": 0, "La": 0, "Y": 0, "Sc": 0, "Ta": 0, "Ti": 0, "nitrogen": 0}, "nominal_atomic_percent": {"Si": 21.11, "Al": 14.67, "O": 64.22}, "method": "One small cell of this glass, which a learned potential quenched from the melt. r²SCAN in the DFT code relaxed the atoms without spin, in a cell whose volume the potential had set, and HSE06 was run on the result. A gap lies between a cell's highest filled and lowest empty levels at Γ, so tail and defect states count. The formation energy is from the elements' crystals and O₂ and N₂ molecules, with no correction. The quench is many orders of magnitude faster than any real melt's, and the glass has no hydrogen or pores, so a deposited film may be denser or lighter. This composition may crystallise or unmix when it is really melted.", "check_against_measurements": "None of these values has been checked against measurements.", "atoms_in_the_cell": {"Al": 12, "O": 52, "Si": 17}, "shows_crystalline_order": false, "formation_energy_ev_per_atom": -2.968, "r2scan_gap_ev": 4.843, "hse06_gap_ev": 5.956, "relaxation": {"converged": true, "steps": 5, "energy_change_ev": -0.078, "largest_force_left_ev_per_angstrom": 0.018}, "structure_from_the_learned_potential": {"cubic_cell_side_angstrom": 10.389, "positions_angstrom": {"Al": [[2.186, 9.012, 6.693], [7.11, 6.64, 2.131], [7.648, 3.649, 3.166], [9.54, 9.419, 7.179], [3.663, 9.987, 4.131], [9.892, 6.8, 0.669], [10.172, 4.324, 8.878], [4.176, 7.289, 2.954], [4.613, 5.479, 0.584], [0.373, 7.032, 8.469], [7.752, 6.989, 6.973], [6.024, 9.594, 2.068]], "O": [[1.205, 4.715, 2.79], [7.24, 0.325, 2.694], [6.385, 1.906, 6.755], [5.028, 6.872, 4.375], [8.149, 10.22, 6.543], [6.217, 4.526, 0.231], [4.398, 6.644, 6.927], [1.709, 7.776, 7.736], [0.224, 5.404, 7.45], [10.307, 3.856, 5.462], [5.759, 3.109, 2.591], [7.451, 8.344, 2.399], [0.107, 8.168, 10.091], [4.804, 0.358, 8.609], [10.296, 6.915, 2.311], [9.681, 9.654, 3.536], [9.081, 9.847, 0.951], [5.719, 1.954, 0.145], [0.57, 6.298, 4.836], [8.052, 6.406, 0.493], [8.517, 5.818, 5.969], [3.405, 4.58, 1.293], [9.893, 10.21, 8.657], [7.965, 3.05, 1.505], [0.48, 9.376, 5.936], [0.983, 0.419, 0.242], [5.482, 4.293, 7.549], [8.186, 2.711, 4.462], [6.748, 6.249, 8.489], [6.472, 7.944, 6.298], [7.554, 5.332, 3.075], [0.201, 5.768, 9.836], [3.187, 3.119, 3.389], [4.307, 5.944, 9.386], [4.519, 9.058, 2.847], [2.866, 1.805, 9.472], [0.496, 2.864, 9.366], [2.486, 7.0, 3.044], [7.364, 0.832, 8.881], [1.684, 2.601, 1.317], [5.324, 6.656, 1.691], [8.926, 2.243, 6.991], [9.179, 7.748, 7.706], [0.047, 1.369, 4.915], [2.493, 0.161, 7.358], [8.437, 4.316, 9.111], [5.159, 3.437, 5.064], [4.604, 1.041, 4.027], [1.949, 10.135, 3.997], [5.93, 9.745, 0.356], [3.792, 8.844, 5.619], [3.839, 2.349, 7.094]], "Si": [[10.205, 9.802, 10.159], [5.979, 0.554, 9.689], [8.489, 9.712, 2.451], [5.228, 2.991, 6.618], [4.994, 7.619, 5.776], [5.109, 5.766, 8.043], [4.645, 2.612, 3.778], [7.451, 5.345, 9.748], [3.464, 1.145, 8.13], [9.428, 2.517, 5.443], [0.446, 10.262, 4.518], [2.348, 3.774, 2.172], [1.058, 6.272, 3.258], [7.707, 1.173, 7.311], [1.453, 1.94, 10.25], [10.068, 5.391, 5.871], [6.452, 3.011, 1.055]]}}, "structure_relaxed_by_dft": {"cubic_cell_side_angstrom": 10.389, "positions_angstrom": {"Al": [[2.187, 9.002, 6.71], [7.104, 6.657, 2.131], [7.682, 3.688, 3.164], [9.538, 9.411, 7.201], [3.67, 9.992, 4.134], [9.929, 6.808, 0.662], [10.172, 4.315, 8.876], [4.168, 7.295, 2.954], [4.612, 5.48, 0.575], [0.398, 7.005, 8.463], [7.757, 6.98, 6.971], [6.031, 9.623, 2.077]], "O": [[1.209, 4.72, 2.834], [7.264, 0.351, 2.663], [6.374, 1.87, 6.714], [5.051, 6.878, 4.361], [8.164, 10.224, 6.546], [6.215, 4.55, 0.244], [4.398, 6.605, 6.909], [1.73, 7.743, 7.725], [0.227, 5.389, 7.448], [10.314, 3.865, 5.426], [5.774, 3.118, 2.595], [7.438, 8.363, 2.417], [0.155, 8.168, 10.086], [4.802, 0.384, 8.624], [10.299, 6.899, 2.314], [9.685, 9.66, 3.544], [9.104, 9.823, 0.958], [5.735, 1.968, 0.164], [0.543, 6.318, 4.847], [8.067, 6.412, 0.491], [8.507, 5.795, 5.972], [3.4, 4.629, 1.334], [9.886, 10.208, 8.672], [7.989, 3.092, 1.508], [0.481, 9.365, 5.951], [1.003, 0.426, 0.239], [5.452, 4.246, 7.538], [8.19, 2.72, 4.445], [6.707, 6.224, 8.494], [6.474, 7.938, 6.31], [7.555, 5.367, 3.095], [0.222, 5.757, 9.839], [3.172, 3.054, 3.349], [4.241, 5.881, 9.364], [4.52, 9.064, 2.844], [2.86, 1.858, 9.465], [0.45, 2.822, 9.324], [2.477, 7.023, 3.078], [7.363, 0.865, 8.874], [1.631, 2.663, 1.279], [5.311, 6.679, 1.674], [8.911, 2.262, 6.975], [9.187, 7.728, 7.71], [0.038, 1.365, 4.927], [2.465, 0.127, 7.435], [8.434, 4.347, 9.101], [5.129, 3.439, 5.051], [4.644, 1.027, 4.008], [1.957, 10.142, 4.021], [5.954, 9.768, 0.36], [3.803, 8.839, 5.627], [3.819, 2.291, 7.051]], "Si": [[10.231, 9.795, 10.163], [5.99, 0.576, 9.691], [8.5, 9.722, 2.451], [5.209, 2.949, 6.591], [4.994, 7.602, 5.775], [5.079, 5.722, 8.041], [4.644, 2.603, 3.757], [7.448, 5.357, 9.757], [3.447, 1.141, 8.143], [9.425, 2.525, 5.438], [0.446, 10.256, 4.54], [2.336, 3.781, 2.174], [1.054, 6.278, 3.284], [7.712, 1.18, 7.302], [1.437, 1.95, 10.231], [10.065, 5.386, 5.878], [6.474, 3.022, 1.069]]}}, "run_times": ["a learned potential's quench at 7 K/ps in LAMMPS, 4 melts to a run, 4 runs (397 to 402 atoms): 3,123 to 3,152 s each on 4 vCPUs (AMD EPYC).", "a learned potential's quench of 6 small cells in LAMMPS (81 atoms): 163 s on 4 vCPUs (AMD EPYC).", "r²SCAN relaxation, 6 runs (81 atoms): 20 to 29 s each on 16 vCPUs (AMD EPYC, Intel Xeon).", "r²SCAN single point, 6 runs (81 atoms): 6 to 12 s each on 16 vCPUs (AMD EPYC, Intel Xeon).", "HSE06 single point, 6 runs (81 atoms): 12 to 30 s each on 16 vCPUs (AMD EPYC, Intel Xeon)."]}